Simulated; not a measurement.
{"formula": "TiAgSn", "space_group": "P6_3/mmc", "property": "Bader charges", "method": {"name": "r²SCAN, with Bader's analysis of the density", "program": "our DFT code", "known_error": "In our tests on over 100 crystals, our DFT code's and VASP's mean charges of an element differed by 0.01 e in the median, and by about 0.3 e at most, in perchlorates, where our DFT code's match a calculation with all the electrons."}, "notes": ["A Bader charge is not an oxidation state: in a salt it's usually smaller, and in an alloy it also counts how the atoms share the space.", "Our own script averages the atoms' charges, and gives any maximum of the density on a bond between two like atoms of a non-metal or metalloid to those atoms.", "Electrons between the atoms, as in an electride, count as an atom's unless the density has a maximum there.", "The values leave out spin–orbit coupling."], "caution": "The crystal's structure or ground state is in some doubt; see the notes after the results.", "structure": {"cell": {"a": 4.652, "c": 6.097}, "sites": [["Ti", "2a", 0, 0, 0], ["Ag", "2c", "1/3", "2/3", 0.25], ["Sn", "2d", "1/3", "2/3", 0.75]], "relaxed_in": "r²SCAN", "starting_structure": "a guess, made by putting other elements into a known structure and scaling its cell"}, "values": {"mean_charges_e": {"Ti": 1.08, "Ag": -0.66, "Sn": -0.42}, "mean_basin_volumes_Å3": {"Ti": 13.3, "Ag": 20.2, "Sn": 23.6}}, "ground_state": {"method": "r²SCAN", "program": "our DFT code", "energy_above_hull_meV_per_atom": 169, "magnetic_order": "antiferromagnetic"}, "notes_on_the_results": {"notes": ["The remaining notes are on the crystal's structure and ground state.", "The crystal's relaxation began in space group P6_3mc with 6 atoms in the primitive cell, and ended within 0.03 Å of the higher symmetry of space group P6_3/mmc.", "Only some starts reach its moments, and DFT often gives such a metal moments that the real one lacks, so this one's may not be real.", "In its magnetic order, a distortion shifts atoms by up to 0.01 Å, which is averaged out in the structure that is given."]}, "run_times": {"this_property": ["Our DFT code, r²SCAN single point with Bader charges (12 atoms, 378 k-points, spin-polarised): 56 s on 16 vCPUs (AMD EPYC)."]}}